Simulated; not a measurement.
{"property": "how strain changes a point defect's energies", "host": "wurtzite GaN", "formula": "GaN", "defect": "Zn on a site of Ga", "symbol": "Zn_Ga", "method": "Plane-wave PAW DFT, in a supercell of 300 sites with one k-point at Γ, Gaussian smearing of 0.01 eV and no symmetry, at 0 K and without vibrations, dispersion or spin–orbit coupling. Each charge starts from its own lowest site, structure and spin, which a search of many sites, rebonded shapes and random moves had found in r²SCAN and HSE06, without strain and with an older build. HSE06 relaxed the atoms to 0.005 eV/Å without strain, and to 0.01 at each strain of the series. DD-r²SCAN and r²SCAN each moved the atoms again, without strain. Each method has its own lattice and elastic constants, and its cutoff's middle is 510 eV in HSE06, 570 eV in DD-r²SCAN and 570 eV in r²SCAN. DD-r²SCAN is a dielectric-dependent global hybrid on r²SCAN, whose 18.4% of exact exchange is the inverse of r²SCAN's optical permittivity. G₀W₀ gives only the slope of the host's gap, on r²SCAN's orbitals and lattice and among 6×6×2 k-points, and warned that its gap or screening isn't converged. Each relaxed cell was searched for lower electronic states, with an open shell's net spin held. A strained one starts from the unstrained structure and magnetic order, so another form may come lower under strain. Dipoles come from the stress less the perfect supercell's, averaged over the defect's own symmetry. Charged formation energies have Kumagai and Oba's correction, with r²SCAN's static permittivity and its slope in the strain. Their dipoles take the band edge's own slope, in place of the program's estimated offset.", "known_error": "Against measurements, and as a share of their mean size, HSE06 missed the volumes of 12 dopants in Si, Ge, GaAs and diamond by 20% on average, the pressure shifts of 16 levels in Si, Ge, GaAs and InP by 19%, and the traceless dipoles of 6 defects in Si and diamond by 26%, with every clear sign right. Most of those levels' shifts are largely the band's own. No other host was checked, and so no oxide or nitride.", "definitions": "Strain and stress are positive in tension. The conventional cell's a lies along x and its b in the plane of x and y, and tensors are listed as xx, yy, zz, yz, xz and xy. The elastic dipole is minus the formation energy's slope in the strain, with the atoms' chemical potentials fixed. The relaxation volume is that energy's slope in the pressure, where 1 Å³ is 6.24 meV/GPa. It's the crystal's change of volume at a fixed number of sites. An atom's listed neighbours are only its nearest, and may leave out bonds that are over about a tenth longer. A charged defect's values depend on where its electrons go, and have the Fermi level tied to the valence band's top unless they name the conduction band. Where a strain splits either edge, dipoles and slopes take its mean, while the series takes the highest valence state and the lowest conduction one. Under biaxial strain the crystal is a film on the named plane with a free face, and under uniaxial stress a bar along the named direction with free sides, both by linear elasticity. Slopes are for the printed orientation under each equivalent plane or direction. The series takes at each sign the one that lowers the energy most, as if the defect could turn. Each charge is oriented and turned by itself, so the difference of two charges' printed slopes needn't be a level's. The values hold only for the printed form and its copies under the host's symmetry. Any form on an unlike site or along an unlike bond (basal instead of along c, or the reverse) wasn't strained, though it can lie close in energy and have slopes of the other sign.", "notes": [], "host_crystal": {"space_group": "P6_3mc", "a_b_c_Å": {"HSE06": [3.185, 3.185, 5.178], "DD-r²SCAN": [3.171, 3.171, 5.157], "r²SCAN": [3.184, 3.184, 5.184]}, "volume_per_atom_Å3": {"HSE06": 11.37, "DD-r²SCAN": 11.23, "r²SCAN": 11.38}, "bulk_modulus_GPa": {"HSE06": 199, "DD-r²SCAN": 209, "r²SCAN": 196}, "elastic_constants_in_HSE06_GPa": {"C11": 368, "C12": 134, "C13": 96, "C33": 402, "C44": 101, "C66": 117}, "band_gap_eV": {"HSE06": 3.22, "DD-r²SCAN": 3.81, "r²SCAN": 2.37}, "gap_under_pressure_meV_per_GPa": {"HSE06": 38.6, "DD-r²SCAN": 37.6, "r²SCAN": 35.7, "G₀W₀": 46.2}, "dipole_to_add_per_unit_charge_for_the_conduction_band_in_HSE06_eV": [5.9, 5.9, 11.2, 0.0, 0.0, 0.0]}, "states": [{"charge": 0, "net_spin_μB": 1, "structure_in_HSE06": {"point_group_within_0.04_Å": "m", "in_words": "One Zn has 3 N at 1.98 to 1.99 Å and 1 N at 2.16 Å, and lies on a site of Ga, which in the perfect crystal has 4 neighbours at a mean 1.95 Å. The largest moments, in μB, are 0.44 on N.", "nearest_atoms_Å": ["Zn 0.00 0.00 0.00", "N 1.55 -1.01 -0.70", "N -0.10 1.85 -0.70", "N -0.09 -0.05 1.98", "N -1.77 -1.02 -0.71"]}, "Bader_charges_and_volumes_in_HSE06": "Zn +1.13 e and 10.5 Å³; the perfect host's Ga +1.69 e and 9.1 Å³; the perfect host's N -1.69 e and 13.7 Å³", "elastic_dipole_eV": {"HSE06": [0.9, 3.1, 4.3, -0.3, -0.6, -1.9], "DD-r²SCAN": [1.3, 3.4, 4.5, -0.4, -0.7, -1.8], "r²SCAN": [-0.9, 1.8, 3.6, 0.1, 0.2, -2.4]}, "relaxation_volume_Å3": {"HSE06": 2.2, "DD-r²SCAN": 2.3, "r²SCAN": 1.2}, "slopes_of_the_formation_energy": {"meV_per_%_of_biaxial_strain": {"(0 0 1)": {"HSE06": -19, "DD-r²SCAN": -24, "r²SCAN": 8}}, "meV_per_%_of_strain_under_uniaxial_stress": {"[1 0 0], [1 1 0]": {"HSE06": 8, "DD-r²SCAN": 6, "r²SCAN": 21}, "[0 1 0]": {"HSE06": -35, "DD-r²SCAN": -36, "r²SCAN": -34}}}}, {"charge": -1, "net_spin_μB": 0, "structure_in_HSE06": {"point_group_within_0.1_Å": "3m", "in_words": "One Zn has 4 N at 2.02 to 2.03 Å, and lies on a site of Ga, which in the perfect crystal has 4 neighbours at a mean 1.95 Å.", "nearest_atoms_Å": ["Zn 0.00 0.00 0.00", "N 0.00 0.00 2.03", "N 1.66 -0.96 -0.67", "N -1.66 -0.96 -0.67", "N 0.00 1.91 -0.67"]}, "Bader_charges_and_volumes_in_HSE06": "Zn +1.12 e and 10.4 Å³", "elastic_dipole_eV": {"HSE06": [1.7, 1.7, 4.3, 0.0, 0.0, 0.0], "DD-r²SCAN": [1.6, 1.6, 4.4, 0.0, 0.0, 0.0], "r²SCAN": [1.0, 1.0, 4.0, 0.0, 0.0, 0.0]}, "relaxation_volume_Å3": {"HSE06": 2.1, "DD-r²SCAN": 1.9, "r²SCAN": 1.6}, "relaxation_volume_with_the_Fermi_level_at_the_conduction_band_Å3": {"HSE06": -4.1, "DD-r²SCAN": -4.1, "r²SCAN": -4.1}, "slopes_of_the_formation_energy": {"meV_per_%_of_biaxial_strain": {"(0 0 1)": {"HSE06": -13, "DD-r²SCAN": -11, "r²SCAN": -1}}, "meV_per_%_of_strain_under_uniaxial_stress": {"[1 0 0], [1 1 0], [0 1 0]": {"HSE06": -4, "DD-r²SCAN": -4, "r²SCAN": 0}}}}], "levels": [{"transition": "(0/-1)", "above_the_valence_band_eV": {"HSE06": 0.38, "DD-r²SCAN": 0.61, "r²SCAN": 0.25}, "growth_of_its_distance_from_the_valence_band_meV_per_GPa": {"HSE06": -1, "DD-r²SCAN": -2, "r²SCAN": 2}, "growth_of_its_distance_from_the_conduction_band_meV_per_GPa": {"HSE06": 40, "DD-r²SCAN": 40, "r²SCAN": 33}}], "agreement_of_the_methods": "Each of the defect's volumes and slopes has 3 methods. Of the 8 that aren't close to zero, they differ on the sign of 1 (the biaxial slope for the charge 0 on (0 0 1)), and their range is a median 35% of the largest size.", "series_in_HSE06": {"hydrostatic_pressure": {"volume_change_%": [-1.5, 0.0, 1.5], "pressure_GPa": [3.09, 0.0, -2.88], "band_gap_eV": [3.341, 3.225, 3.11], "charge_0": {"change_in_formation_energy_meV": [39, 0, -44], "mean_distance_from_Zn_to_its_4_nearest_N_Å": [2.012, 2.029, 2.048]}, "charge_-1": {"change_in_formation_energy_meV": [38, 0, -39], "mean_distance_from_Zn_to_its_4_nearest_N_Å": [2.014, 2.026, 2.038]}, "(0/-1)_above_the_valence_band_eV": [0.38, 0.381, 0.386]}, "biaxial_strain_on_(0 0 1)": {"strain_%": [-2.0, -1.0, 0.0, 1.0, 2.0], "stress_GPa": [-9.77, -4.71, 0.0, 4.37, 8.4], "volume_change_per_unit_strain": 1.52, "band_gap_eV": [3.321, 3.282, 3.225, 3.094, 2.944], "rise_of_the_valence_top_beyond_its_mean_slope_meV": [15, 4, 0, 62, 137], "charge_0": {"change_in_formation_energy_meV": [2, 9, 0, -29, -80], "mean_distance_from_Zn_to_its_4_nearest_N_Å": [1.995, 2.01, 2.029, 2.052, 2.081]}, "charge_-1": {"change_in_formation_energy_meV": [3, 7, 0, -76, -168], "mean_distance_from_Zn_to_its_4_nearest_N_Å": [2.001, 2.014, 2.026, 2.04, 2.053]}, "(0/-1)_above_the_valence_band_eV": [0.382, 0.379, 0.381, 0.335, 0.293]}, "uniaxial_stress_along_[1 0 0]_unless_another_is_named": {"strain_%": [-1.0, 0.0, 1.0], "stress_GPa": [-3.15, 0.0, 3.02], "volume_change_per_unit_strain": 0.52, "band_gap_eV": [3.206, 3.225, 3.166], "rise_of_the_valence_top_beyond_its_mean_slope_meV": [39, 0, 36], "charge_0": {"direction": ["[1 0 0]", null, "[0 1 0]"], "change_in_formation_energy_meV": [-19, 0, -36], "mean_distance_from_Zn_to_its_4_nearest_N_Å": [2.017, 2.029, 2.033]}, "charge_-1": {"change_in_formation_energy_meV": [-36, 0, -41], "mean_distance_from_Zn_to_its_4_nearest_N_Å": [2.022, 2.026, 2.031]}, "(0/-1)_above_the_valence_band_eV": [0.365, 0.381, 0.377]}}, "run_times": ["HSE06 relaxation and search for lower states of the perfect supercell, in the DFT code (300 atoms): 44 s on one H100.", "HSE06 relaxation and search for lower states, in the DFT code, 2 runs (300 atoms): 43 to 60 s each on one H200.", "HSE06 relaxations and searches for lower states under strain of the perfect supercell, in the DFT code, 4 runs (300 atoms): 83 to 145 s each on one H200.", "HSE06 relaxations and searches for lower states under strain, in the DFT code, 2 runs (300 atoms): 290 to 328 s each on one H200.", "DD-r²SCAN relaxation and search for lower states of the perfect supercell, in the DFT code (300 atoms): 58 s on one H200.", "DD-r²SCAN relaxation and search for lower states, in the DFT code, 2 runs (300 atoms): 65 to 84 s each on one H200.", "r²SCAN relaxation and search for lower states of the perfect supercell, in the DFT code (300 atoms): 103 s on 32 vCPUs (AMD EPYC).", "r²SCAN relaxation and search for lower states, in the DFT code, 2 runs (300 atoms): 95 to 244 s each on 32 vCPUs (AMD EPYC, Intel Xeon)."]}